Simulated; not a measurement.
{"subject": "The ideal tensile strength of the (10-11)[1-210] symmetric tilt boundary of Ru (hcp)", "series": ["Tensile strength of grain boundaries in Ru (hcp): symmetric tilt about [1-210]", "Tensile strength of grain boundaries in Ru (hcp): twins by 180° about the boundary's normal", "Tensile strength of the (10-11)[1-210] symmetric tilt boundary in hcp crystals"], "method": "Plane-wave PAW DFT in VASP 6.6.1 (our patched build, which its runs name), at 0 K, without vibrations or spin–orbit coupling. A periodic bicrystal is stretched along its boundaries' normal, with its width held at the bulk's and no shear strain, and its atoms are relaxed at each step. The strength is the highest normal stress on that path. r²SCAN, PBEsol and RPBE each have a path of their own, on their own lattice and with their own random shaking. The cell is too small for a crack or a dislocation to start locally, so this is an ideal strength, far above a real one. The cell has 28 sites, is 2.7 Å across at its narrowest, and has two equivalent boundaries about 14 Å apart. Their starting form was proposed by a search on potentials, relaxed by DFT in our DFT code, and scaled to VASP's lattice. Strains count from that clean cell's height. The steps are of 3% strain, until the stress has fallen by a fifth, or for three steps after its highest. Two more, of 1.5% and 0.75%, then start from the highest point so far. Each step's start is shaken by 0.02 Å, and relaxed without symmetry, by an optimiser of ours, to 0.008 eV/Å, or until its stress is 30% under the highest. So a stress that is marked as not fully relaxed shows only where we stopped, and might have fallen to nothing. No test for saddles follows, and the highest point usually lies slightly past an instability. The perfect crystal is stretched along the same direction, but unshaken and in its smallest cell, so no slip or longer wave can lower its strength. The datasets are Ru_pv, the cutoff is 450 eV, and the Gaussian smearing is 0.15 eV. The bicrystal's mesh is 11×6×1. Stresses are corrected for the basis's own (Pulay) stress, which was found from the bulk's energies, and is +0.2 GPa in r²SCAN. The k-points that are listed for the lattice's runs are counted before the crystal's symmetry reduced them. The paths have no spin. r²SCAN's highest point is also solved from a start with parallel moments on its transition metals, though a rough first run in PBEsol can remove weak ones.", "known_errors": "In our tests, other shaking and a finer k-mesh changed 15 strengths of six boundaries by a median 2%, but one by over 10% (Cu with Bi), and moved Cu's stresses before the peak by up to 9% of its strength, and Al's by about 5%. Merely rerunning an Ir boundary that rearranges changed its strength by up to 12%. Doubling the cell's narrow side lowered the strength of Mo's Σ5 (310) by 11%, and made the Σ3 (111) of Mo and W give way sooner too, but didn't change that of NiAl's Σ5 (310). A second code, our DFT code, with the unstretched cell's height and shear relaxed, gave seven r²SCAN strengths from 5% lower to 0.5% higher. ", "lab_check": "Ideal strengths of grain boundaries have no lab check, as real ones fail from flaws at far lower stresses.", "the_perfect_crystal": {"strain_percent_and_stress_GPa": {"r²SCAN": [[0.0, -0.1], [3.0, 16.1], [6.0, 28.4], [9.0, 37.0], [12.0, 42.9], [15.0, 46.3], [18.0, 47.4], [18.75, 47.4], [19.5, 47.3], [21.0, 46.9], [24.0, 45.1], [27.0, 42.6]], "PBEsol": [[0.0, 0.0], [3.0, 16.8], [6.0, 29.5], [9.0, 38.6], [12.0, 44.8], [15.0, 48.5], [18.0, 49.9], [19.5, 49.9], [20.25, 49.8], [21.0, 49.6], [24.0, 47.9], [27.0, 45.6]], "RPBE": [[0.0, -0.1], [3.0, 14.3], [6.0, 25.0], [9.0, 32.6], [12.0, 37.7], [15.0, 40.6], [18.0, 41.6], [18.75, 41.6], [19.5, 41.5], [21.0, 41.2], [24.0, 39.6], [27.0, 37.4]]}, "strength_GPa": {"r²SCAN": 47.4, "PBEsol": 49.9, "RPBE": 41.6}, "r²SCAN_at_the_highest_stress": {"mean_sideways_stress_GPa": 22.8, "shear_stress_on_the_plane_GPa": 2.3}}, "the_boundary": {"strain_percent_and_stress_GPa": {"r²SCAN": [[0.0, 0.0], [3.0, 15.8], [6.0, 27.7], [9.0, 35.8], [12.0, 39.4], [13.5, 40.4], [14.25, 24.1, "not fully relaxed"], [15.0, 27.1, "not fully relaxed"]], "PBEsol": [[0.0, 0.0], [3.0, 16.5], [6.0, 28.9], [9.0, 37.6], [12.0, 41.8], [12.75, 42.2], [13.5, 29.0, "not fully relaxed"], [15.0, 29.2, "not fully relaxed"]], "RPBE": [[0.0, -0.1], [3.0, 14.0], [6.0, 24.5], [9.0, 31.6], [12.0, 34.7], [13.5, 35.6], [14.25, 24.7, "not fully relaxed"], [15.0, 22.2, "not fully relaxed"]]}, "strength_GPa": {"r²SCAN": 40.4, "PBEsol": 42.2, "RPBE": 35.6}, "r²SCAN_at_the_highest_stress": {"mean_sideways_stress_GPa": 18.5, "shear_stress_on_the_plane_GPa": 0.7}, "r²SCAN_structures": {"most_stretched_bond": {"atoms": "Ru–Ru", "length_A": {"at_0_percent": 2.89, "at_the_highest_stress": 3.7}, "its_nearer_atom_from_a_boundary_A": 0.0}, "roomiest_hole": {"at_0_percent": {"radius_to_the_nearest_nucleus_A": 1.9, "that_atom's_first_distance_from_a_boundary_A": 2}, "at_the_highest_stress": {"radius_to_the_nearest_nucleus_A": 2.1, "that_atom's_first_distance_from_a_boundary_A": 0}, "at_15_percent_not_fully_relaxed": {"radius_to_the_nearest_nucleus_A": 2.6, "that_atom's_first_distance_from_a_boundary_A": 0}}, "largest_sideways_slip_between_neighbours_A": {"at_the_highest_stress": 0.3, "at_15_percent_not_fully_relaxed": 1.0}}}, "result": {"strength_GPa": {"r²SCAN": 40.4, "PBEsol": 42.2, "RPBE": 35.6}, "change_from_the_perfect_crystal_percent": {"r²SCAN": -14.9, "PBEsol": -15.5, "RPBE": -14.4}, "agreement": "The methods span 16% of the highest strength. In r²SCAN, PBEsol and RPBE it's weaker than the perfect crystal."}, "structure": {"about": "The bicrystal at its highest stress, relaxed in r²SCAN, in Cartesian Å. Its boundaries began near 0.5 and 0.0 of its height.", "cell": [[2.708, 0.0, 0.0], [-1.354, 4.871, 0.0], [0.0, 0.0, 32.807]], "atoms": ["Ru 2.03 2.19 -0.34", "Ru 0.68 4.47 -0.05", "Ru 0.68 1.03 1.85", "Ru 0.68 3.63 2.78", "Ru 2.04 1.97 4.56", "Ru -0.67 4.56 4.94", "Ru 0.68 3.04 6.78", "Ru 2.04 0.77 7.31", "Ru -0.67 4.12 9.11", "Ru 0.68 1.85 9.64", "Ru 2.04 0.32 11.47", "Ru -0.67 2.92 11.86", "Ru 0.68 1.26 13.63", "Ru 0.68 3.85 14.57", "Ru -0.67 2.70 16.75", "Ru 0.68 0.42 16.46", "Ru 0.68 4.13 18.63", "Ru 0.68 1.52 19.18", "Ru -0.67 3.01 21.03", "Ru 2.03 0.40 21.37", "Ru 0.68 1.87 23.26", "Ru -0.67 4.14 23.69", "Ru 2.03 0.74 25.53", "Ru 0.68 3.01 25.96", "Ru -0.67 4.48 27.85", "Ru 2.03 1.88 28.19", "Ru 0.68 3.36 30.04", "Ru 0.68 0.75 30.58"]}, "run_times": ["r²SCAN stresses of the perfect crystal, for its lattice, in VASP (2 atoms): 288 s on 16 vCPUs (Intel Xeon).", "PBEsol stresses of the perfect crystal, for its lattice, in VASP (2 atoms): 102 s on 16 vCPUs (Intel Xeon).", "RPBE stresses of the perfect crystal, for its lattice, in VASP (2 atoms): 102 s on 16 vCPUs (Intel Xeon).", "r²SCAN relaxation in VASP, 8 runs (28 atoms): 944 to 5,182 s each on 32 vCPUs (AMD EPYC, Intel Xeon).", "r²SCAN single point from other starting moments in VASP (28 atoms): 1,348 s on 32 vCPUs (AMD EPYC).", "PBEsol relaxation in VASP, 8 runs (28 atoms): 331 to 4,355 s each on 32 vCPUs (AMD EPYC, Intel Xeon).", "RPBE relaxation in VASP, 8 runs (28 atoms): 362 to 2,566 s each on 32 vCPUs (AMD EPYC, Intel Xeon).", "r²SCAN relaxation in VASP, 12 runs (2 atoms): 191 to 562 s each on 16 vCPUs (AMD EPYC, Intel Xeon).", "r²SCAN single point from other starting moments in VASP (2 atoms): 472 s on 16 vCPUs (AMD EPYC).", "PBEsol relaxation in VASP, 12 runs (2 atoms): 59 to 180 s each on 16 vCPUs (AMD EPYC, Intel Xeon).", "RPBE relaxation in VASP, 12 runs (2 atoms): 60 to 160 s each on 16 vCPUs (AMD EPYC, Intel Xeon)."]}